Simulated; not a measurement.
{"material": "P4mm BaTiO₃(110) on R3c BiFeO₃(11-20)", "family": "junctions of semiconductors and insulators", "design": {"substrate": "BiFeO3", "film": "BaTiO3", "fit": 1}, "method": "One abrupt interface between two stoichiometric slabs in vacuum, at 0 K, with the film strained to the substrate. Indices are on the axes of each space group's standard setting. Each crystal was relaxed beforehand in r²SCAN+rVV10 in VASP. The learned potential PET-MAD ranked its faces and endings, and with D3 chose the arrangement, and but for magnetic metals and some other magnets set the film's thinning and inner displacements and each slab's far face, which DFT holds as they are. r²SCAN+rVV10 in our DFT code (PAW, 480 eV, dipole correction) relaxed up to 6 Å on each side of the interface, and the same atoms of each slab alone, for up to three pairs of endings. The values are those of the pair with the highest work of separation less the cost of its two cuts, which is the potential's less what the bare slabs gain in DFT. Band edges are those of the unstrained bulk crystals in HSE06, plus any spin–orbit shift from r²SCAN in VASP, lined up by the atoms' potentials in each slab's middle, and followed to the interface along any field there.", "check_against_measurements": {"summary": "The valence offsets were compared with published measurements on 103 pairs, whatever face was measured, and the conduction offsets on 40, many of them derived from measured gaps. They were 0.91 and 0.93 eV off (root mean square). Half of the valence offsets were within 0.38 eV, but 19 missed by over 1 eV, and the worst by 3.9 eV. Sorted afterwards, those with a face that is said to be made neutral by a partly filled plane, or with a warning of a field, did no better than predicting no change, and those with a gap of over 6 eV were about 1.2 eV off. The work and the dipole are unchecked. About a fifth of the library was added after this comparison: most of its magnets, ordered alloys and semimetals, every crystal of over 24 atoms, and those with Pr, Nd or a noble gas.", "properties": {"valence offset": {"bar": "missed, with a mean error in a change of 0.92 eV, against a bar of 0.35 and 1.76 for predicting no change", "least_change_taken_as_resolved": "0.95 eV"}, "conduction offset": {"bar": "missed, with a mean error in a change of 0.70 eV, against a bar of 0.35 and 1.42 for predicting no change", "least_change_taken_as_resolved": "0.95 eV"}}}, "known_limit": "Our DFT code often warns that a k-mesh, which is shifted off Γ, lacks the crystal's symmetry. For 107 bulk crystals with that warning, the HSE06 gaps were within 0.1 eV of VASP's. Its effect on the slabs is untested.", "warnings": ["HSE06 can miss a magnet's gap by over 1 eV. It makes those of iron(III)'s and chromium(III)'s oxides too wide, and those of manganese(II)'s compounds too narrow.", "Nothing tests how far the two crystals would react in time, or whether this interface could be grown. Other faces, endings or oxygen contents can give very different values."], "caution": "Some of these results are doubtful; see the notes after them.", "substrate": {"formula": "BiFeO3", "space_group": "R3c", "lattice_lengths_A": [5.558, 5.558, 13.717], "face": "(11-20)", "cells_in_the_ending": 1, "outer_planes_before_relaxing": "O₂, O at 0.9 Å, Bi₂Fe₂ at 1.3 Å, O at 1.7 Å (the cut goes through a plane of O₃, and leaves it partly filled, with O₂)", "on_the_relaxed_bare_face": "each element's outermost atom lies at a depth of 0.0 Å for O, 0.9 Å for Bi and 1.1 Å for Fe", "space_group_note": "The group is that without the spins. The cell was relaxed in a magnetic order of lower symmetry.", "hse06_gap_eV": 3.38, "r2scan_rvv10_gap_without_spin_orbit_coupling_eV": 1.89, "spin_orbit_coupling_included": false, "bare_ionisation_energy_eV": 7.19, "bare_electron_affinity_eV": 3.81}, "film": {"formula": "BaTiO3", "space_group": "P4mm", "lattice_lengths_A": [3.976, 3.976, 4.038], "face": "(110)", "cells_in_the_ending": 1, "outer_planes_before_relaxing": "O, BaTiO at 1.4 Å, O₂ at 2.8 Å (the cut goes through a plane of O₂, and leaves it partly filled, with O)", "on_the_relaxed_bare_face": "each element's outermost atom lies at a depth of 0.0 Å for O, 1.1 Å for Ba and 1.2 Å for Ti", "note": "The lattice lengths are the unstrained crystal's, and the bare levels the strained film's.", "hse06_gap_eV": 3.28, "r2scan_rvv10_gap_without_spin_orbit_coupling_eV": 2.21, "spin_orbit_coupling_included": true, "bare_ionisation_energy_eV": 6.87, "bare_electron_affinity_eV": 3.58}, "fit": "2 cells of BaTiO₃(110) on 1 of BiFeO₃(11-20), with [1-10] along [1-10-1], in 44.0 Å² and 140 atoms; the film is strained by −0.6% and −2.5% in the plane and +1.8% along its normal", "values": {"valence_offset_eV": -0.51, "conduction_offset_eV": -0.61, "work_of_separation_J_per_m2": 2.63, "shortest_distance_across_A": 1.93, "interface_dipole_eV": -0.84, "alignment": "staggered (type II), with the lower conduction edge in BaTiO₃ and the higher valence edge in BiFeO₃"}, "standard_errors": {"work_of_separation_J_per_m2": 0.04, "valence_offset_eV": 0.03, "conduction_offset_eV": 0.03, "interface_dipole_eV": 0.03, "shortest_distance_across_A": 0.01}, "definitions": {"valence_offset_eV": "The film's valence edge less the substrate's.", "conduction_offset_eV": "The film's conduction edge less the substrate's.", "work_of_separation_J_per_m2": "The energy to part the interface into two relaxed slabs, with the film still strained.", "shortest_distance_across_A": "The shortest distance between an atom of the substrate and one of the film.", "interface_dipole_eV": "How far joining raises the film's levels against the substrate's, from where a common vacuum level puts them.", "standard_errors": "Rough allowances for tied endings, a field in a slab, charge in r²SCAN's bands or a semimetal's gap on the k-mesh. They aren't statistical, and leave out the method's own error."}, "search": ["the learned potential PET-MAD, with D3's dispersion, relaxed 48 placings of 3 pairs of endings, and has a work of separation of 2.66 J/m² for this one", "BiFeO₃ ends, before relaxing and in one cell of its face, in O₂, O at 0.9 Å, Bi₂Fe₂ at 1.3 Å, O at 1.7 Å (the cut goes through a plane of O₃, and leaves it partly filled, with O₂)", "BaTiO₃ ends, before relaxing and in one cell of its face, in O, BaTiO at 1.4 Å, O₂ at 2.8 Å (the cut goes through a plane of O₂, and leaves it partly filled, with O)", "the potential has no spin, and was given Ga in place of Fe"], "other_endings": ["in the same DFT with BiFeO₃ ending in O, O at 0.4 Å, O at 1.1 Å, Bi₂Fe₂ at 1.5 Å (the cut goes through a plane of O₃, and leaves it partly filled, with O), which ranks 0.07 J/m² behind: valence offset −0.45 eV, conduction offset −0.55 eV, dipole −0.90 eV and work of separation 2.62 J/m², with a bare ionisation energy of 7.32 eV for BiFeO₃ and O–Fe nearest across (its joined cell's furthest atom, of O, moved 0.30 Å; less sure, for a field in a slab)", "in the same DFT with BiFeO₃ ending in O, O at 0.4 Å, O at 1.3 Å, Bi₂Fe₂ at 1.7 Å (the cut goes through a plane of O₂, and leaves it partly filled, with O), which ranks 0.11 J/m² behind: valence offset −0.46 eV, conduction offset −0.55 eV, dipole −0.84 eV and work of separation 2.55 J/m², with a bare ionisation energy of 7.25 eV for BiFeO₃ and Ti–O nearest across (its joined cell's furthest atom, of O, moved 0.45 Å; less sure, for a field in a slab)", "another pair of endings ties with the first, in this ranking or in the potential's alone, so its values could have come first"], "bonding": "shortest distance across 1.93 Å (O–Fe, the film's atom first); contacts within 1.17 times their covalent radii and 0.7 Å of both atoms' shortest: O–Fe 4.5 per nm² at 1.93–1.94 Å, Ti–O 4.5 per nm² at 1.98–2.00 Å, Ba–O 6.8 per nm² at 2.65–3.05 Å", "magnetism": ["bulk BiFeO₃ is antiferromagnetic, with 4.0 µB on Fe, which came lowest from 6 collinear starts in VASP's r²SCAN before it was relaxed, by 89 meV for each magnetic atom; longer and non-collinear orders weren't tried, and the real crystal's may differ", "in our DFT code's spheres, which differ from VASP's, its magnetic atoms nearest the interface have 3.7 µB on Fe, against 3.6 µB on Fe at the bare face; inside the slab they have 3.7 µB on Fe", "BiFeO₃'s cells are counted as magnetic ones, and its slab's moments needn't cancel", "BiFeO₃'s edges leave out spin–orbit coupling", "with spins started as in the bulk, the joined cell has 0.0 µB, and its parts 0.0"], "moments_of_the_structures_atoms_bohr_magnetons": [-0.19, 0.23, -0.17, -0.0, -0.0, 3.45, -3.48, 0.03, 0.17, 0.08, 0.02, -0.05, -0.08, -0.0, 0.0, 3.66, -3.72, 0.06, 0.07, 0.04, -0.07, -0.06, -0.06, -0.0, -0.0, 3.74, -3.74, 0.06, 0.06, 0.06, -0.06, -0.06, -0.07, -0.0, 0.0, 3.74, -3.74, 0.06, 0.06, 0.07, -0.06, -0.06, -0.06, -0.0, 0.0, 3.73, -3.73, 0.07, 0.07, 0.06, -0.06, -0.07, -0.07, -0.0, 0.0, 3.73, -3.72, 0.06, 0.07, 0.07, -0.07, -0.08, -0.04, -0.0, 0.0, 3.72, -3.74, 0.06, -0.07, 0.07, 0.0, 0.0, -0.0, 0.0, 0.0, 0.0, -0.0, 0.0, 0.0, 0.0, 0.0, 0.0, 0.0, 0.0, 0.0, 0.0, 0.0, 0.0, -0.0, 0.0, 0.0, 0.0, 0.0, 0.0, 0.0, 0.0, 0.0, 0.0, -0.0, 0.0, 0.0, 0.0, 0.02, 0.0, 0.13, 0.0, -0.0, -0.0, 0.0, -0.0, -0.0, -0.0, 0.0, 0.0, -0.0, 0.0, 0.0, -0.0, -0.0, -0.0, -0.0, 0.0, -0.0, -0.0, -0.0, -0.0, -0.0, -0.0, 0.0, -0.0, -0.0, -0.0, -0.0, 0.0, -0.0, -0.0, -0.0, -0.02, 0.0, -0.13], "structure": {"cell_A": [[5.586, 0.0, 0.0], [0.056, 7.88, 0.0], [0.0, 0.0, 51.84]], "symbols": "O O O Bi Bi Fe Fe O O O O O O Bi Bi Fe Fe O O O O O O Bi Bi Fe Fe O O O O O O Bi Bi Fe Fe O O O O O O Bi Bi Fe Fe O O O O O O Bi Bi Fe Fe O O O O O O Bi Bi Fe Fe O O O O Ba Ti O O O Ba Ti O O O Ba Ti O O O Ba Ti O O O Ba Ti O O O Ba Ti O O O Ba Ti O O O Ba Ti O O O Ba Ti O O O Ba Ti O O O Ba Ti O O O Ba Ti O O O Ba Ti O O O Ba Ti O O", "substrate_atoms": 70, "positions_from_the_learned_potential_A": [[3.67, 6.38, 6.67], [1.52, 2.33, 6.51], [0.54, 4.79, 6.98], [2.46, 4.11, 7.35], [2.62, 0.01, 7.8], [0.3, 2.05, 7.79], [5.26, 6.23, 7.57], [0.27, 0.14, 7.79], [2.01, 6.15, 8.93], [4.52, 2.69, 8.83], [1.66, 2.66, 9.16], [4.8, 6.05, 9.4], [3.37, 0.37, 10.03], [0.06, 7.84, 10.45], [0.07, 3.96, 10.41], [3.12, 6.07, 10.44], [3.11, 2.25, 10.38], [3.37, 4.19, 10.8], [4.91, 2.11, 11.53], [1.76, 6.56, 11.73], [4.55, 6.59, 11.92], [2.11, 2.11, 12.06], [0.61, 4.24, 12.8], [2.86, 3.97, 13.19], [2.83, 0.03, 13.19], [0.33, 2.19, 13.19], [0.36, 6.13, 13.19], [0.58, 0.3, 13.57], [2.14, 6.05, 14.31], [4.52, 2.65, 14.46], [1.73, 2.65, 14.69], [4.93, 6.05, 14.84], [3.37, 0.3, 15.58], [0.04, 0.03, 15.97], [0.07, 3.97, 15.97], [3.15, 6.13, 15.97], [3.13, 2.19, 15.97], [3.4, 4.24, 16.35], [4.9, 2.11, 17.09], [1.76, 6.59, 17.24], [4.55, 6.59, 17.47], [2.11, 2.11, 17.62], [0.61, 4.24, 18.36], [2.86, 3.97, 18.74], [2.83, 0.03, 18.74], [0.33, 2.19, 18.74], [0.36, 6.13, 18.74], [0.58, 0.3, 19.13], [2.14, 6.05, 19.87], [4.54, 2.63, 20.02], [1.73, 2.62, 20.21], [4.91, 6.05, 20.35], [3.38, 0.29, 21.19], [0.03, 0.02, 21.54], [0.07, 3.96, 21.5], [3.19, 6.09, 21.48], [3.15, 2.19, 21.46], [3.4, 4.21, 21.84], [4.88, 2.15, 22.62], [1.82, 6.43, 22.8], [4.56, 6.49, 22.91], [2.1, 2.13, 23.07], [0.57, 4.2, 24.02], [2.81, 3.88, 24.23], [2.82, 7.84, 24.21], [0.29, 2.16, 24.25], [0.3, 6.14, 24.25], [0.55, 0.26, 24.33], [1.88, 6.17, 25.52], [1.74, 2.39, 25.64], [4.56, 2.23, 45.33], [0.37, 4.2, 44.29], [3.36, 2.23, 44.07], [2.98, 0.27, 44.16], [1.63, 2.23, 42.77], [4.48, 2.24, 42.66], [3.18, 4.2, 41.26], [0.46, 2.21, 41.32], [0.3, 0.27, 41.31], [4.49, 2.24, 39.84], [1.7, 2.24, 39.9], [0.4, 4.19, 38.44], [3.25, 2.2, 38.44], [3.07, 0.28, 38.44], [1.69, 2.24, 36.98], [4.49, 2.24, 37.04], [3.19, 4.19, 35.58], [0.46, 2.2, 35.58], [0.28, 0.28, 35.58], [4.49, 2.24, 34.12], [1.7, 2.24, 34.18], [0.4, 4.19, 32.72], [3.25, 2.2, 32.72], [3.07, 0.28, 32.72], [1.7, 2.24, 31.27], [4.49, 2.24, 31.32], [3.19, 4.19, 29.87], [0.45, 2.2, 29.87], [0.3, 0.29, 29.88], [4.51, 2.22, 28.39], [1.72, 2.22, 28.48], [0.38, 4.19, 27.05], [3.21, 2.16, 27.0], [3.09, 0.3, 26.96], [4.45, 2.32, 25.54], [4.59, 6.17, 45.33], [0.34, 0.26, 44.29], [3.39, 6.17, 44.07], [3.01, 4.21, 44.16], [1.65, 6.17, 42.77], [4.51, 6.18, 42.66], [3.15, 0.26, 41.26], [0.49, 6.15, 41.32], [0.33, 4.21, 41.31], [4.51, 6.18, 39.84], [1.72, 6.18, 39.9], [0.37, 0.25, 38.44], [3.28, 6.14, 38.44], [3.1, 4.22, 38.44], [1.72, 6.18, 36.98], [4.52, 6.18, 37.04], [3.16, 0.25, 35.58], [0.49, 6.14, 35.58], [0.31, 4.22, 35.58], [4.51, 6.18, 34.12], [1.72, 6.18, 34.18], [0.37, 0.25, 32.72], [3.28, 6.14, 32.72], [3.1, 4.22, 32.72], [1.73, 6.18, 31.26], [4.53, 6.17, 31.33], [3.16, 0.25, 29.87], [0.47, 6.14, 29.86], [0.33, 4.22, 29.86], [4.52, 6.2, 28.45], [1.72, 6.19, 28.45], [0.35, 0.24, 27.04], [3.27, 6.08, 27.0], [3.14, 4.23, 27.08], [4.6, 6.14, 25.69]], "relaxed_positions_A": [[3.67, 6.38, 6.67], [1.52, 2.33, 6.51], [0.54, 4.79, 6.98], [2.46, 4.11, 7.35], [2.62, 0.01, 7.8], [0.3, 2.05, 7.79], [5.26, 6.23, 7.57], [0.27, 0.14, 7.79], [2.01, 6.15, 8.93], [4.52, 2.69, 8.83], [1.66, 2.66, 9.16], [4.8, 6.05, 9.4], [3.37, 0.37, 10.03], [0.06, 7.84, 10.45], [0.07, 3.96, 10.41], [3.12, 6.07, 10.44], [3.11, 2.25, 10.38], [3.37, 4.19, 10.8], [4.91, 2.11, 11.53], [1.76, 6.56, 11.73], [4.55, 6.59, 11.92], [2.11, 2.11, 12.06], [0.61, 4.24, 12.8], [2.86, 3.97, 13.19], [2.83, 0.03, 13.19], [0.33, 2.19, 13.19], [0.36, 6.13, 13.19], [0.58, 0.3, 13.57], [2.14, 6.05, 14.31], [4.52, 2.65, 14.46], [1.73, 2.65, 14.69], [4.93, 6.05, 14.84], [3.37, 0.3, 15.58], [0.04, 0.03, 15.97], [0.07, 3.97, 15.97], [3.15, 6.13, 15.97], [3.13, 2.19, 15.97], [3.4, 4.24, 16.35], [4.9, 2.11, 17.09], [1.76, 6.59, 17.24], [4.55, 6.59, 17.47], [2.11, 2.11, 17.62], [0.61, 4.24, 18.36], [2.86, 3.97, 18.74], [2.83, 0.03, 18.74], [0.33, 2.19, 18.74], [0.36, 6.13, 18.74], [0.58, 0.3, 19.13], [2.14, 6.05, 19.87], [4.53, 2.67, 20.01], [1.73, 2.65, 20.24], [4.93, 6.02, 20.38], [3.4, 0.29, 21.13], [0.03, 0.01, 21.54], [0.06, 3.96, 21.51], [3.17, 6.09, 21.5], [3.14, 2.18, 21.49], [3.42, 4.21, 21.9], [4.91, 2.11, 22.59], [1.81, 6.46, 22.82], [4.55, 6.54, 22.94], [2.12, 2.11, 23.12], [0.58, 4.2, 24.03], [2.81, 3.85, 24.29], [2.82, 7.83, 24.28], [0.26, 2.15, 24.27], [0.27, 6.13, 24.28], [0.55, 0.27, 24.39], [1.91, 6.17, 25.58], [1.76, 2.41, 25.71], [4.56, 2.23, 45.37], [0.37, 4.2, 44.33], [3.36, 2.23, 44.11], [2.98, 0.27, 44.2], [1.63, 2.24, 42.81], [4.48, 2.24, 42.69], [3.17, 4.2, 41.3], [0.46, 2.22, 41.36], [0.3, 0.28, 41.35], [4.49, 2.24, 39.87], [1.7, 2.24, 39.94], [0.4, 4.19, 38.48], [3.25, 2.21, 38.48], [3.07, 0.28, 38.47], [1.69, 2.24, 37.01], [4.49, 2.24, 37.08], [3.19, 4.19, 35.62], [0.46, 2.21, 35.62], [0.28, 0.28, 35.61], [4.49, 2.24, 34.15], [1.7, 2.24, 34.21], [0.4, 4.19, 32.76], [3.25, 2.21, 32.76], [3.07, 0.28, 32.75], [1.7, 2.24, 31.31], [4.5, 2.24, 31.35], [3.18, 4.19, 29.92], [0.43, 2.2, 29.91], [0.32, 0.29, 29.92], [4.52, 2.23, 28.45], [1.73, 2.23, 28.51], [0.36, 4.19, 27.08], [3.18, 2.17, 27.07], [3.1, 0.3, 27.01], [4.44, 2.34, 25.59], [4.59, 6.17, 45.37], [0.34, 0.26, 44.33], [3.39, 6.17, 44.11], [3.01, 4.21, 44.2], [1.65, 6.18, 42.81], [4.51, 6.18, 42.69], [3.15, 0.26, 41.3], [0.49, 6.16, 41.36], [0.33, 4.22, 41.35], [4.51, 6.18, 39.87], [1.72, 6.18, 39.94], [0.37, 0.25, 38.48], [3.28, 6.15, 38.48], [3.1, 4.22, 38.47], [1.72, 6.18, 37.01], [4.52, 6.18, 37.08], [3.16, 0.25, 35.62], [0.49, 6.15, 35.62], [0.31, 4.22, 35.61], [4.51, 6.18, 34.15], [1.72, 6.18, 34.21], [0.37, 0.25, 32.76], [3.28, 6.15, 32.76], [3.1, 4.22, 32.75], [1.73, 6.18, 31.3], [4.53, 6.18, 31.36], [3.15, 0.25, 29.91], [0.46, 6.15, 29.9], [0.34, 4.22, 29.89], [4.53, 6.21, 28.5], [1.73, 6.2, 28.48], [0.33, 0.25, 27.08], [3.24, 6.09, 27.07], [3.15, 4.24, 27.13], [4.59, 6.16, 25.74]], "largest_force_eV_per_A": 0.067}, "notes_on_the_results": {"warnings": ["BiFeO₃'s bare levels, and so the dipole, are those of its partly filled plane, and may be far from a real surface's. So may the line-up, where the crystals hardly bond.", "The slab of BaTiO₃ carries a field, by which its levels are put 0.21 eV higher at the interface than in its middle. The values are less sure for that.", "In the slab of BaTiO₃, the elements' potentials have shifted from the bulk's by amounts that differ by 0.30 eV, and their mean places its edges.", "BaTiO₃'s bare levels, and so the dipole, are those of its partly filled plane, and may be far from a real surface's. So may the line-up, where the crystals hardly bond.", "The joined cell has rearranged, moving an atom of O in BiFeO₃ by 2.8 Å, and another search could end elsewhere."]}, "run_times": ["structure search with the learned potential PET-MAD and D3 (140 atoms): 424 s on 16 vCPUs (Intel Xeon).", "r²SCAN+rVV10 potentials and edges of a bulk crystal in our DFT code, 2 runs (5 to 10 atoms): 7 to 40 s each on 16 vCPUs (AMD EPYC, Intel Xeon).", "HSE06 band edges of a bulk crystal in our DFT code, 2 runs (5 to 10 atoms): 14 to 28 s each on 16 vCPUs (AMD EPYC, Intel Xeon).", "r²SCAN+rVV10 relaxation of a slab in our DFT code, 7 runs (70 to 140 atoms): 82 to 1,242 s each on 16 vCPUs (AMD EPYC, Intel Xeon).", "r²SCAN+rVV10 single point of a slab in our DFT code, 3 runs (140 atoms): 257 to 602 s each on 60 vCPUs (AMD EPYC, Intel Xeon).", "r²SCAN+rVV10 single point of a slab in our DFT code, 4 runs (70 atoms): 78 to 99 s each on 16 vCPUs (AMD EPYC, Intel Xeon)."]}